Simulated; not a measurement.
{"series": "Adsorption of the methylchlorosilanes on TiN(111), with a full layer of O in the places of the next N, and H on one O in three", "what_changes": "the number of Cl", "about": "These values are gathered from the members' own records, and the series may have further members that aren't given here. A pair of members is compared in the methods that have both. The methods disagree on it if two put it in opposite orders, each by more than any stated margin, and it's otherwise too close to tell if one is within that margin. Signs are counted likewise. A percentage is null where the mean size is within the margin. Agreement between methods doesn't show that they're right.", "quantities": [{"quantity": "adsorption energy, in eV", "methods_and_checks": ["Plane-wave PAW DFT, with one adsorbate in a periodic slab's cell. A learned potential proposed the poses, r²SCAN+rVV10 relaxed the best, and the other functionals took its lowest structure, which they relaxed again on metals and left as it was elsewhere, so another form may be lower in them. Each value is for the lowest structure found in which the adsorbate stays whole, counted from the clean slab and the free adsorbate, and is negative for binding. A member that reacted in every start, or in effect in its lowest structure, is missing. Reactions weren't searched for and no barrier was calculated, so a member with no remark on a lower product may be only metastable too. Members can also differ in their cell, as each one's coverage shows, and unlike surfaces in their slab's thickness and in how fully they're ended."], "members": [{"member": "SiMe4", "note": "1.1 per nm²; no bond to the surface; its class is unchecked against measurements", "r²SCAN+rVV10": -0.53, "rev-vdW-DF2": -0.46, "vdW-DF2": -0.47}, {"member": "SiMe3Cl", "note": "1.1 per nm²; hydrogen-bonded; its class is unchecked against measurements", "r²SCAN+rVV10": -0.61, "rev-vdW-DF2": -0.56, "vdW-DF2": -0.57}, {"member": "SiCl4", "note": "1.1 per nm²; no bond to the surface; its class is unchecked against measurements", "r²SCAN+rVV10": -0.52, "rev-vdW-DF2": -0.46, "vdW-DF2": -0.49}], "agreement": {"margin": 0.05, "all methods": {"on_each_member's_sign": {"agree": 3, "disagree": 0}, "on_each_pair's_order": {"agree": 2, "disagree": 0, "too_close_to_tell": 1}}, "rev-vdW-DF2 against r²SCAN+rVV10": {"on_each_member's_sign": {"agree": 3, "disagree": 0}, "on_each_pair's_order": {"agree": 2, "disagree": 0, "too_close_to_tell": 1}, "mean_difference": 0.06, "mean_absolute_difference_as_percent_of_the_mean_size": 10.8, "mean_absolute_difference_in_changes_between_members_as_percent_of_their_mean_size": 22.2}, "vdW-DF2 against r²SCAN+rVV10": {"on_each_member's_sign": {"agree": 3, "disagree": 0}, "on_each_pair's_order": {"agree": 2, "disagree": 0, "too_close_to_tell": 1}, "mean_difference": 0.0433, "mean_absolute_difference_as_percent_of_the_mean_size": 7.8, "mean_absolute_difference_in_changes_between_members_as_percent_of_their_mean_size": 33.3}}}]}